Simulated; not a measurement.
{"material": "P4₂/mnm PbO₂(110) on P4₂/mnm RuIn₃(001)", "family": "junctions of semiconductors and insulators", "design": {"substrate": "RuIn3", "film": "PbO2", "fit": 1}, "method": "Our DFT code. r²SCAN+rVV10 with PAW at 480 eV and a dipole correction, on two stoichiometric slabs that meet at one interface, in vacuum. A metal's slab is about 12 Å thick, and another's about 18 to 22 Å, or less in the densest crystals. The learned potential PET-MAD, with D3, thins the strained film, relaxes each slab's far face, and searches the placings of a few stored endings. It moves a magnetic metal, and some other magnets, only as a whole, and those thin as a usual metal does. For up to three pairs of endings, DFT then relaxes up to 6 Å on each side of the interface, with the rest of the film rigid, and the same atoms of each slab alone. The values are those of the pair with the highest work of separation less the cost of its two cuts, which is the potential's less what the bare slabs gain in DFT. Band edges are the unstrained bulk crystals' in HSE06, plus spin–orbit shifts from r²SCAN in VASP where an element is as heavy as Cu (in a magnet, only with Se, Br, Te or I). They are lined up by the atoms' potentials in each slab's middle, and followed to the interface along any field there. Where a metal's carriers enter r²SCAN's own bands, they are read just behind the relaxed atoms. The crystals were relaxed once beforehand in VASP's r²SCAN+rVV10, and PET-MAD ranked their faces.", "check_against_measurements": {"summary": "The valence offsets were compared with published measurements on 103 pairs, whatever face was measured, and the conduction offsets on 40, many of them derived from measured gaps. They were 0.91 and 0.93 eV off (root mean square). Half of the valence offsets were within 0.38 eV, but 19 missed by over 1 eV, and the worst by 3.9 eV. Sorted afterwards, those with a face that is said to be made neutral by a partly filled plane, or with a warning of a field, did no better than predicting no change, and those with a gap of over 6 eV were about 1.2 eV off. The work and the dipole are unchecked. About a fifth of the library was added after this comparison: most of its magnets, ordered alloys and semimetals, every crystal of over 24 atoms, and those with Pr, Nd or a noble gas.", "properties": {"valence offset": {"bar": "missed, with a mean error in a change of 0.92 eV, against a bar of 0.35 and 1.76 for predicting no change", "least_change_taken_as_resolved": "0.95 eV"}, "conduction offset": {"bar": "missed, with a mean error in a change of 0.70 eV, against a bar of 0.35 and 1.42 for predicting no change", "least_change_taken_as_resolved": "0.95 eV"}}}, "no_result": "PbO₂ has no gap in HSE06 with spin–orbit coupling.", "run_times": ["r²SCAN+rVV10 potentials and edges of a bulk crystal in our DFT code, 2 runs (6 to 16 atoms): 7 to 19 s each on 16 vCPUs (AMD EPYC, Intel Xeon).", "HSE06 band edges of a bulk crystal in our DFT code (16 atoms): 5 s on 60 vCPUs (AMD EPYC).", "HSE06 band edges of a bulk crystal in our DFT code (6 atoms): 9 s on 16 vCPUs (AMD EPYC).", "structure search with the learned potential PET-MAD and D3 (140 atoms): 365 s on 16 vCPUs (Intel Xeon)."]}